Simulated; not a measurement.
{"property": "structure and energy of a dislocation's core", "host": "InN", "host_structure": "wurtzite", "dislocation": "threading edge (a-type) dislocation", "burgers_vector": "1/3⟨11-20⟩, 3.55 Å long", "line": "[0001]", "glide_plane": "{1-100}", "form": "4 ring (rings as seen along the line)", "series": "The threading edge (a-type) dislocation by host and by form, and the dislocations of InN.", "cell": "A periodic cell of 340 atoms, 5.7 Å long along the line, has two straight dislocations of opposite sign. Each lies 20 Å from the nearest other, and the cell was strained to cancel its mean stress, except along the line.", "method": "Plane-wave PAW DFT, at 0 K, with no vibrations or spin–orbit coupling. Every run has a cutoff of 330 eV (the middle of its fade, and below the program's default for many elements) and Gaussian smearing of 0.01 eV. r²SCAN relaxed the structures, at its own lattice. The values in HSE06 and LAK are single points on those, scaled for LAK to its own volume. Each supercell's energy follows the DFT code's search for lower electronic states, magnetic ones included. Forces are under 0.005 eV/Å on a 1×1×2 k-mesh that is shifted by a quarter step. The final energies and bands are on Γ-centred meshes, of 1×1×8 in r²SCAN and LAK, and 1×1×4 in HSE06.", "search": "Classical potentials, fitted to other crystals of this sort or to this one, relaxed 2296 starts from elasticity, some after heating. DFT relaxed 4 of their low or well-known forms. The learned potential PET-MAD then relaxed 480 random leaps from the lowest, and DFT relaxed 3 of its other forms. Only neutral, stoichiometric cells of this period were tried.", "definition": "Energies are for each Å of one dislocation, as the mean of the two. The excess is over the same atoms in the perfect crystal, and depends on this cell. The core's energy is that less the array's anisotropic elastic energy, such that a lone dipole of width d along x has 2 E_core + 2 K ln(d/b). So it depends on the choice of b as the core's radius. The excess volume is the cell's over the crystal's for the same atoms, at the crystal's length along the line. Forms are compared by the core's energy, with r²SCAN's elastic energies in every method.", "known_errors": "This kind of calculation missed its check against measurements. Only 4 of 11 HSE06 level depths were within a factor of 1.5 (median error 61%), and those of partials in CdTe, ZnSe and GaN, which charge each other in these cells, were 680–850% too deep. r²SCAN matched 9 of 11 imaged forms, no better than guessing, missing AlN's edge and GaN's mixed core. Two spacings in CdTe were 1% and 11% too wide. Energies and bond lengths are unchecked. For the lowest forms of 12 partials and Lomer dislocations, a cell with 1.8 times the atoms changed the core's energy by 0.005 eV/Å (2%) on average, and the array's HSE06 gap by 0.05 eV (5%). Split and metallic cores can change several times as much. In 19 random cases, twice as many leaps from another seed found a lower form twice, by up to 0.015 eV/Å (4%), and once missed the first search's, by 0.07 eV/Å (12%). In 58 tests of r²SCAN, PBEsol and RPBE on small cells, these settings gave forces within 0.5% of those at 600 eV with the default cores.", "doubts": ["Some of these results are doubtful; see the notes after them."], "excess_energy_eV_per_ang": {"r²SCAN": 1.63, "HSE06": 1.74, "LAK": 1.712}, "agreement": "They span 0.110 eV/Å, or 6% of their mean size.", "in_r²SCAN": {"core_energy_eV_per_ang": 0.718, "elastic_energy_eV_per_ang": 0.911, "prefactor_K_eV_per_ang": 0.529, "excess_volume_ang3_per_ang": -0.8, "crystal": {"lattice_ang": {"a": 3.548, "c": 5.722}, "stiffness_GPa": {"C11": 223, "C12": 110, "C13": 91, "C33": 228, "C44": 51}}}, "forms": {"energy_over_r²SCAN's_lowest_form_eV_per_ang": {"a bonding that the learned potential proposed": {"r²SCAN": 0.0, "HSE06": 0.0, "LAK": 0.0}, "4 ring (rings as seen along the line)": {"r²SCAN": 0.014, "HSE06": 0.066, "LAK": 0.025}, "5/7 ring (rings as seen along the line)": {"r²SCAN": 0.012, "HSE06": 0.004, "LAK": 0.014}, "another bonding, which relaxed from the start 'open 10 ring' (rings as seen along the line)": {"r²SCAN": 0.094, "HSE06": 0.12, "LAK": 0.055}}, "agreement": "No method puts another form more than 0.005 eV/Å below r²SCAN's lowest.", "starts_that_gave_no_form_of_their_own": {"8 ring": "It became like the form: 4 ring (rings as seen along the line)."}}, "Kohn_Sham_levels": {"about": "In eV above the perfect crystal's valence edge, as the potential at the atoms farthest from the cores places it, and at the mesh's k-points. They include the shifts from the array's strain. Where has_gap is false, bands overlap or are partly filled. bands has up to four filled and four empty ones that reach into the gap (in a magnetic cell each is one spin's), each as its lowest and highest level, its filling, and at its end nearest mid-gap its shares within 2.3 bonds of each core (where an even spread gives 0.09).", "r²SCAN": {"crystal's_gap": 0.08, "highest_filled_level": 0.3, "lowest_empty_level": 0.33, "has_gap": true}, "HSE06": {"crystal's_gap": 0.68, "highest_filled_level": 0.37, "lowest_empty_level": 0.53, "has_gap": true, "bands": [[-0.23, 0.12, 1.0, 0.14, 0.14], [0.0, 0.31, 1.0, 0.33, 0.33], [0.0, 0.37, 1.0, 0.27, 0.27], [0.53, 2.77, 0.0, 0.12, 0.12]]}, "LAK": {"crystal's_gap": 0.23, "highest_filled_level": 0.32, "lowest_empty_level": 0.34, "has_gap": true}}, "structure_in_r²SCAN": {"about": "z is along the line, and y normal to {1-100}. The atoms nearest to a core are given as element, x, y and z in Å from its middle, and Löwdin charge in e (less the cell's mean). Atoms count as bonded within 1.2 times the crystal's bond, and like ones that share no unlike neighbour within 1.22 times their covalent radii's sum and 1.4 bonds (1.5 if both lack a neighbour).", "cell_ang": [[30.07, 0.0, 0.0], [1.84, 30.76, 0.0], [0.0, 0.0, 5.72]], "one of the two cores": {"period_ang": 5.72, "in_5.72_ang_of_line": {"rings_of_3_4_5_or_7_atoms": {"4": 2}, "atoms_without_their_four_usual_neighbours": {"In bonded to 5 N": 1, "N bonded to 5 In": 1}}, "shortest_and_longest_bonds_ang": {"In–N": [2.11, 2.51]}, "least_and_greatest_bond_angle_deg": [72, 146], "least_and_greatest_Voronoi_volume_percent_over_the_crystal's": [-7.2, 9.3], "atoms": ["In -0.08 0.63 2.79 0.92", "N -0.09 0.66 5.07 -0.83", "N 1.40 -1.10 2.15 -0.88", "N -1.50 -1.09 2.14 -0.88", "In 1.40 -1.24 0.03 0.87", "In -1.50 -1.20 0.01 0.87", "In -0.06 -2.53 2.81 0.87", "N -0.06 -2.54 4.94 -0.91", "N 1.86 1.86 2.21 -0.85", "In 1.88 1.88 0.02 0.85", "N -2.03 1.88 2.21 -0.85", "In -2.05 1.91 0.02 0.85", "In 3.08 -2.22 2.84 0.88", "N 3.10 -2.25 4.98 -0.89", "In -3.19 -2.18 2.84 0.88", "N -3.21 -2.21 4.98 -0.89", "In 3.87 1.04 2.83 0.91", "N 3.88 1.06 5.04 -0.86"]}}, "notes_on_the_results": {"doubts": ["In r²SCAN this cell has little or no gap, so its energy and structure may depend on the few k-points along the line, and a hybrid's gap or moments there can be false."]}, "run_times": ["r²SCAN relaxations of a clean dipole's atoms and cell, in the DFT code, 4 runs (340 atoms): 1,161 to 6,422 s each on 16 vCPUs (AMD EPYC).", "r²SCAN single point of a clean dipole, with a search for lower electronic states, in the DFT code (340 atoms): 41 s on one H200.", "HSE06 single point of a clean dipole, with a search for lower electronic states, in the DFT code (340 atoms): 60 s on one H200.", "LAK single point of a clean dipole, with a search for lower electronic states, in the DFT code (340 atoms): 48 s on one H200.", "a search for other forms of the cores, with the learned potential PET-MAD, 3 runs (340 atoms): 370 to 1,010 s each on 16 vCPUs (AMD EPYC, Intel Xeon).", "r²SCAN single point of the perfect supercell, with a search for lower electronic states, in the DFT code (360 atoms): 34 s on one H200.", "HSE06 single point of the perfect supercell, with a search for lower electronic states, in the DFT code (360 atoms): 48 s on one H200.", "LAK single point of the perfect supercell, with a search for lower electronic states, in the DFT code (360 atoms): 38 s on one H200."]}